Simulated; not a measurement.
{"film": "amorphous In–Ga–Zn oxide (In:Ga:Zn = 4:1:1)", "defect": "one added F", "series": "Added F atoms in amorphous In–Ga–Zn oxide (In:Ga:Zn = 4:1:1), from site to site", "method": "Plane-wave PAW DFT in our DFT code, at the one k-point (¼, ¼, ¼) and at the film's own fixed lattice. r²SCAN found the structures, with the middle of a smooth cutoff at 330 eV in the searches and then at 540 eV. HSE06, DD-PBE0 and HISS are single points at those structures, at 510 eV. DD-PBE0 has 1/ε∞ = 0.257 of exact exchange, by the film's calculated ε∞, and HISS is a double range-separated hybrid. An even number of electrons was relaxed without spin, and then tested for a lower magnetic state in r²SCAN, but not in the hybrids. \"HSE06, relaxed\" is no single point, but has each structure converged again in HSE06. At each charge DFT relaxed starting structures about the site. Where a first round of those gave a form of the wanted sort, with an even number of electrons, a learned potential proposed more. The lowest form of that sort was taken, which needn't be the lowest in the cell. Where hops were searched, it then settled, step by step, into any lower minimum that it reaches with its charge kept, either over less than 0.2 eV or, if that minimum is no hop away, by a way no higher than its lowest hop. The film wasn't annealed about it. Only the ion F⁻ was searched, between the film's atoms or in the place of an O that it pushes out. The first starts lay within about 3.5 Å of the chosen O, and were followed wherever they relaxed to. A hop moves the defect by over 1.5 Å, or changes which anions are bonded to each other. It keeps its charge all the way, and in r²SCAN has a barrier back of at least 0.15 eV. Ways on which the charge leaves for a band weren't aimed at, and don't count. A move of under 2.5 Å counts only if the ion both loses a metal and gains one. Changing places with an O was hardly searched. A hop may only cross the void that it's in, and leaving that can take several times as much, so the lowest doesn't show how mobile it is. A hop's barrier is r²SCAN's highest saddle over the start, with no zero-point energy or correction for images. Where it has several, those within 0.1 eV of that one were tested too, and some lower ones, as where its prefactor is large. Its rate adds the waiting time over any of them that lengthens the wait by a quarter or more in some method. An untested one may still be the slowest. A rate is along that one way, and counts no time in any minimum but the start. A hop's end may fall further. A single hop may be undone, so these aren't the activation energies of diffusion. Climbing-image nudged elastic bands (NEBs) ran towards the likeliest neighbouring minima. A saddle was sought at each hump, and any that converged was relaxed down both sides, until saddles, or NEBs with no hump, joined the two ends, or a few rounds had run. The lowest hops found are given, with each sort of end in turn. Rates are from harmonic transition-state theory with quantum modes and no thermal expansion, times Skodje and Truhlar's tunnelling factor for a parabolic barrier. A prefactor is one saddle's rate divided by exp(−barrier/kT), so it includes the zero-point energy, which the barrier leaves out. Every method's rate has r²SCAN's prefactor, in which any other mode within 15 cm⁻¹ of zero counts as 15. The modes are the whole cell's, at the lower cutoff. Structures and charges are r²SCAN's. A way that was still unjoined after a few rounds of NEBs was dropped, unless those put it under every joined hop, in which case more were run. In, Ga and Zn count as bonded to O, F or N within 2.65, 2.35 and 2.5 Å, and to Cl within 0.35 more. Two anions are bonded within 2.1 Å, or 2.3 with Cl. A metal's count of O leaves out an added O₂. Its bond to O is broken or made if it passes that length by 0.15 Å on both sides.", "film's_making": "The film is modelled by 7 cubic, periodic and stoichiometric cells of 174 atoms, with no surface and no hydrogen of their own. A learned potential cooled each from a melt, at 10 K/ps from 1,900 to 700 K, at no pressure. 1 more of this film's cells was dropped for beginning to crystallise. r²SCAN relaxed the cells to zero pressure, though a cube keeps a shear stress of about 1 GPa, and aged them: it put a vacancy (neutral, and +2) or a proton at each O, or a hydride beside each metal atom, relaxed, undid that and relaxed again, and kept any form that was over 0.04 eV lower with no O–O or metal–metal bond. A wider search can still find lower ones. A sputtered or ALD film isn't made so, and its structure may differ.", "known_errors": "At 14 sites of seven such defects in two compositions, r²SCAN's search was repeated with about twice the starts and paths. Two, of F and Cl in an O's place, found lower starts and hadn't ended. Of the others' 14 lowest barriers, eight stayed within 0.05 eV, and six fell, by 3 to 23%, so a lower hop is often missed. Converged again in cells four times as large, in r²SCAN at the lower cutoff, 13 barriers moved by 0.06 eV (root mean square; 4% of their mean), and one of them by about 20%. Another, which moves 26 atoms, didn't converge there. At the same structures, 94 r²SCAN barriers, none of them O₂'s, differed in VASP by 0.05 eV (root mean square; 4% of their mean), and the oxide ion's by 9%. Against the RPA at the same structures, 131 barriers of F, Cl, N₂ and the oxide ion differed by 8% in r²SCAN, 4% in HSE06, 5% in DD-PBE0 and 14% in HISS (root mean squares, over their mean of 1.3 eV). These defects' prefactors weren't tested, and nor was the harmonic approximation.", "lab_check": "We know of no measured barrier or rate that is surely this defect's, so these values are unchecked.", "cell": {"atoms": "In48 Ga12 Zn12 O102", "side_Å": 13.05, "film's_density_g/cm³": 6.37}, "site": "cell 4, site 133, an O that was chosen at random, apart from its cell's others", "charges": [{"charge": "−1", "start": {"it_is": "a fluoride ion", "its_anions": [{"atom": "F", "its_metals_(and_how_many_O_each_has)": "In at 2.13 Å (5 O), In at 2.17 Å (5 O)", "Bader_charge_e": -0.8}]}, "search": "21 relaxations at neighbouring places, 25 NEBs and 23 saddles, some of which may be the same", "hops": [{"hop": "F moves to another place", "its_move_Å": 4.1, "its_metals": {"kept": "none", "lost": "In2", "gained": "In2"}, "saddles_on_the_way": 2, "film's_change": {"furthest_move": "F by 4.10 Å", "move_over_0.5_Å": "1 F and 1 O", "bonds_broken": "2 In–O", "bonds_made": "1 Zn–O"}, "saddle": {"its_unstable_mode_moves_most": "F", "its_anions": [{"atom": "F", "its_metals_(and_how_many_O_each_has)": "In at 2.18 Å (6 O), In at 2.21 Å (6 O)", "Bader_charge_e": -0.81}], "atoms_within_3.5_Å_of_the_moving_F_xyz": "F 0.00 0.00 0.00; In -2.14 -0.17 0.41; In 0.15 1.05 -1.94; O 1.71 -1.10 1.35; O -1.63 1.61 -0.86; O -0.96 -0.78 2.24; O 2.17 1.09 -1.12; O -1.74 -2.12 -0.45; In 0.82 0.33 2.64; O 0.31 -0.98 -2.64; In -0.08 -2.53 1.37; Ga 3.12 0.02 0.52; O 2.28 1.63 1.67; Zn 2.08 2.75 -0.06", "imaginary_wavenumber_cm⁻¹": 84}, "end": {"it_is": "a fluoride ion", "its_anions": [{"atom": "F", "its_metals_(and_how_many_O_each_has)": "In at 2.08 Å (5 O), In at 2.13 Å (5 O)", "Bader_charge_e": -0.78}]}, "end_over_the_start_eV": {"r²SCAN": 0.93, "HSE06": 0.9, "DD-PBE0": 0.9, "HISS": 0.92, "HSE06, relaxed": 0.9}, "barrier_eV": {"r²SCAN": 1.25, "HSE06": 1.29, "DD-PBE0": 1.29, "HISS": 1.35, "HSE06, relaxed": 1.27}, "barrier's_range_across_methods": {"eV": 0.1, "percent_of_their_mean": 8}, "zero-point_change_eV": -0.01, "rates": {"100 °C": {"prefactor_THz": 8.4, "log10_of_the_rate_per_second": {"r²SCAN": -4.0, "HSE06": -4.5, "DD-PBE0": -4.5, "HISS": -5.4, "HSE06, relaxed": -4.3}, "range_in_decades": 1.4}, "250 °C": {"prefactor_THz": 8.7, "log10_of_the_rate_per_second": {"r²SCAN": 0.8, "HSE06": 0.5, "DD-PBE0": 0.5, "HISS": -0.1, "HSE06, relaxed": 0.7}, "range_in_decades": 1.0}, "400 °C": {"prefactor_THz": 8.8, "log10_of_the_rate_per_second": {"r²SCAN": 3.5, "HSE06": 3.3, "DD-PBE0": 3.3, "HISS": 2.8, "HSE06, relaxed": 3.4}, "range_in_decades": 0.7}}}, {"hop": "F moves to another place", "its_move_Å": 2.14, "its_metals": {"kept": "none", "lost": "In2", "gained": "InZn"}, "saddles_on_the_way": 2, "film's_change": {"furthest_move": "O by 2.46 Å", "move_over_0.5_Å": "6 O, 1 F, 2 In and 1 Zn", "bonds_broken": "6 In–O, 1 Ga–O and 3 Zn–O", "bonds_made": "4 In–O and 3 Zn–O"}, "saddle": {"its_unstable_mode_moves_most": "F", "its_anions": [{"atom": "F", "its_metals_(and_how_many_O_each_has)": "Zn at 2.08 Å (4 O), In at 2.24 Å (5 O), In at 2.53 Å (5 O)", "Bader_charge_e": -0.81}], "atoms_within_3.5_Å_of_the_moving_F_xyz": "F 0.00 0.00 0.00; Zn 1.51 -0.27 -1.41; In -1.94 0.11 1.11; O 1.94 -1.41 0.38; O -1.64 1.73 -0.50; In 0.39 2.47 0.34; O -0.77 1.60 2.04; In 0.28 -2.44 1.31; O -1.56 -1.54 -1.87; O 0.23 0.40 -2.86; O -0.81 -1.17 2.54; In -1.77 0.68 -2.29; O 2.32 1.64 0.90; Ga 2.76 -0.20 1.56", "imaginary_wavenumber_cm⁻¹": 88}, "end": {"it_is": "a fluoride ion", "its_anions": [{"atom": "F", "its_metals_(and_how_many_O_each_has)": "Zn at 1.95 Å (4 O), In at 2.10 Å (5 O)", "Bader_charge_e": -0.79}]}, "end_over_the_start_eV": {"r²SCAN": 1.24, "HSE06": 1.03, "DD-PBE0": 1.02, "HISS": 0.84, "HSE06, relaxed": 1.02}, "barrier_eV": {"r²SCAN": 1.44, "HSE06": 1.36, "DD-PBE0": 1.35, "HISS": 1.28, "HSE06, relaxed": 1.36}, "barrier's_range_across_methods": {"eV": 0.17, "percent_of_their_mean": 12}, "zero-point_change_eV": 0.04, "rates": {"100 °C": {"prefactor_THz": 1.3, "log10_of_the_rate_per_second": {"r²SCAN": -7.4, "HSE06": -6.2, "DD-PBE0": -6.2, "HISS": -5.2, "HSE06, relaxed": -6.2}, "range_in_decades": 2.2}, "250 °C": {"prefactor_THz": 1.6, "log10_of_the_rate_per_second": {"r²SCAN": -1.7, "HSE06": -0.9, "DD-PBE0": -0.8, "HISS": -0.1, "HSE06, relaxed": -0.9}, "range_in_decades": 1.6}, "400 °C": {"prefactor_THz": 1.8, "log10_of_the_rate_per_second": {"r²SCAN": 1.4, "HSE06": 2.1, "DD-PBE0": 2.1, "HISS": 2.7, "HSE06, relaxed": 2.1}, "range_in_decades": 1.2}}}], "barriers_of_the_other_hops_that_were_found,_in_r²SCAN_at_the_lower_cutoff_eV": [1.9, 2.06, 2.14, 2.53]}], "note_on_the_runs": "A run of rough relaxations has up to four, with the time of all and the steps of the longest.", "run_times": ["rough r²SCAN relaxations of a search, in our DFT code, 6 runs (175 atoms): 193 to 1,372 s each on 4 vCPUs (AMD EPYC, Intel Xeon).", "rough r²SCAN bands, with their saddles and descents, in our DFT code, 25 runs (175 atoms): 489 to 8,391 s each on 4 vCPUs (AMD EPYC, Intel Xeon).", "r²SCAN saddle search and single point, in our DFT code, 2 runs (175 atoms): 263 to 291 s each on 8 vCPUs (AMD EPYC).", "single points in HSE06, DD-PBE0, HISS, with the search for lower states, in our DFT code, 4 runs (175 atoms): 652 to 1,354 s each on 16 vCPUs (AMD EPYC, Intel Xeon).", "HSE06 saddle search and single point, in our DFT code, 2 runs (175 atoms): 1,011 to 1,044 s each on 16 vCPUs (AMD EPYC, Intel Xeon).", "r²SCAN relaxation and single point, in our DFT code, 2 runs (175 atoms): 237 to 352 s each on 8 vCPUs (AMD EPYC, Intel Xeon).", "HSE06 relaxation and single point, in our DFT code, 2 runs (175 atoms): 533 to 552 s each on 16 vCPUs (AMD EPYC).", "the whole cell's rough r²SCAN force constants, by finite differences, in our DFT code, 4 runs (175 atoms): 222 to 257 s each on one H100.", "single points in r²SCAN, HSE06, DD-PBE0, HISS, with the search for lower states, in our DFT code, 2 runs (175 atoms): 49 to 56 s each on one H100."]}